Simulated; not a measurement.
{"series": "PtAl2 (fluorite) with any excess held in solution", "what_changes": "the composition", "about": "These values are gathered from the members' own records, and the series may have further members that aren't given here. A pair of members is compared in the methods that have both. The methods disagree on it if two put it in opposite orders, each by more than any stated margin, and it's otherwise too close to tell if one is within that margin. Signs are counted likewise. A percentage is null where the mean size is within the margin. Agreement between methods doesn't show that they're right.", "quantities": [{"quantity": "the activation energy for carrying Al through the bulk, in the direction where it's least, in eV", "methods_and_checks": ["Plane-wave DFT, on the structures of each member's meta-GGA, which began from a learned potential's search. PBEsol and RPBE are single points. An activation energy is the slope of the net transport's Arrhenius plot at 300 °C, with dilute defects in equilibrium, and includes their formation. In a compound a tracer's can be lower. This method missed its lab check. The main method differed from the measured values of 12 energies of vacancies' formation and migration by 12% on average; 5 elements' activation energies of self-diffusion by 3% on average; 5 elements' diffusion coefficients at high temperatures by a factor of 6.9 on average (all too low); 7 tracers' activation energies in compounds by 27% on average (5 too high); and 4 tracers' diffusion coefficients in compounds by a factor of 110 on average (all too low). Those are in Al, Co, Cu, Mo, MoSi2, Ni2Si, Ni3Al, NiAl, TiAl and W, and we found no firm value for Ru, Rh or Ir. Only the compounds' tracers were outside our limits. Compounds were taken as exactly stoichiometric, though a slight excess of one element can move their energies by more than these misses."], "members": [{"member": "0.2 at.% more Pt", "r²SCAN": 2.17, "PBEsol": 1.82, "RPBE": 2.03}, {"member": "stoichiometric", "r²SCAN": 1.92, "PBEsol": 1.65, "RPBE": 1.74}, {"member": "0.2 at.% more Al", "r²SCAN": 1.42, "PBEsol": 1.29, "RPBE": 1.35}], "agreement": {"margin": 0.05, "all methods": {"on_each_member's_sign": {"agree": 3, "disagree": 0}, "on_each_pair's_order": {"agree": 3, "disagree": 0}}, "PBEsol against r²SCAN": {"on_each_member's_sign": {"agree": 3, "disagree": 0}, "on_each_pair's_order": {"agree": 3, "disagree": 0}, "mean_difference": -0.25, "mean_absolute_difference_as_percent_of_the_mean_size": 13.6, "mean_absolute_difference_in_changes_between_members_as_percent_of_their_mean_size": 29.3}, "RPBE against r²SCAN": {"on_each_member's_sign": {"agree": 3, "disagree": 0}, "on_each_pair's_order": {"agree": 3, "disagree": 0}, "mean_difference": -0.13, "mean_absolute_difference_as_percent_of_the_mean_size": 7.1, "mean_absolute_difference_in_changes_between_members_as_percent_of_their_mean_size": 14.7}}}, {"quantity": "the activation energy for carrying Pt through the bulk, in the direction where it's least, in eV", "methods_and_checks": ["Plane-wave DFT, on the structures of each member's meta-GGA, which began from a learned potential's search. PBEsol and RPBE are single points. An activation energy is the slope of the net transport's Arrhenius plot at 300 °C, with dilute defects in equilibrium, and includes their formation. In a compound a tracer's can be lower. This method missed its lab check. The main method differed from the measured values of 12 energies of vacancies' formation and migration by 12% on average; 5 elements' activation energies of self-diffusion by 3% on average; 5 elements' diffusion coefficients at high temperatures by a factor of 6.9 on average (all too low); 7 tracers' activation energies in compounds by 27% on average (5 too high); and 4 tracers' diffusion coefficients in compounds by a factor of 110 on average (all too low). Those are in Al, Co, Cu, Mo, MoSi2, Ni2Si, Ni3Al, NiAl, TiAl and W, and we found no firm value for Ru, Rh or Ir. Only the compounds' tracers were outside our limits. Compounds were taken as exactly stoichiometric, though a slight excess of one element can move their energies by more than these misses."], "members": [{"member": "0.2 at.% more Pt", "r²SCAN": 2.58, "PBEsol": 2.52, "RPBE": 2.35}, {"member": "stoichiometric", "r²SCAN": 3.08, "PBEsol": 2.87, "RPBE": 2.93}, {"member": "0.2 at.% more Al", "r²SCAN": 3.33, "PBEsol": 3.59, "RPBE": 2.77}], "agreement": {"margin": 0.05, "all methods": {"on_each_member's_sign": {"agree": 3, "disagree": 0}, "on_each_pair's_order": {"agree": 2, "disagree": 1}}, "PBEsol against r²SCAN": {"on_each_member's_sign": {"agree": 3, "disagree": 0}, "on_each_pair's_order": {"agree": 3, "disagree": 0}, "mean_difference": -0.00333, "mean_absolute_difference_as_percent_of_the_mean_size": 5.9, "mean_absolute_difference_in_changes_between_members_as_percent_of_their_mean_size": 62.7}, "RPBE against r²SCAN": {"on_each_member's_sign": {"agree": 3, "disagree": 0}, "on_each_pair's_order": {"agree": 2, "disagree": 1}, "mean_difference": -0.313, "mean_absolute_difference_as_percent_of_the_mean_size": 10.5, "mean_absolute_difference_in_changes_between_members_as_percent_of_their_mean_size": 54.7}}}, {"quantity": "the activation energy for carrying whole formula units through the bulk, in the direction where it's least, in eV", "methods_and_checks": ["Plane-wave DFT, on the structures of each member's meta-GGA, which began from a learned potential's search. PBEsol and RPBE are single points. An activation energy is the slope of the net transport's Arrhenius plot at 300 °C, with dilute defects in equilibrium, and includes their formation. In a compound a tracer's can be lower. This method missed its lab check. The main method differed from the measured values of 12 energies of vacancies' formation and migration by 12% on average; 5 elements' activation energies of self-diffusion by 3% on average; 5 elements' diffusion coefficients at high temperatures by a factor of 6.9 on average (all too low); 7 tracers' activation energies in compounds by 27% on average (5 too high); and 4 tracers' diffusion coefficients in compounds by a factor of 110 on average (all too low). Those are in Al, Co, Cu, Mo, MoSi2, Ni2Si, Ni3Al, NiAl, TiAl and W, and we found no firm value for Ru, Rh or Ir. Only the compounds' tracers were outside our limits. Compounds were taken as exactly stoichiometric, though a slight excess of one element can move their energies by more than these misses."], "members": [{"member": "0.2 at.% more Pt", "r²SCAN": 2.58, "PBEsol": 2.52, "RPBE": 2.35}, {"member": "stoichiometric", "r²SCAN": 3.08, "PBEsol": 2.87, "RPBE": 2.93}, {"member": "0.2 at.% more Al", "r²SCAN": 3.33, "PBEsol": 3.59, "RPBE": 2.77}], "agreement": {"margin": 0.05, "all methods": {"on_each_member's_sign": {"agree": 3, "disagree": 0}, "on_each_pair's_order": {"agree": 2, "disagree": 1}}, "PBEsol against r²SCAN": {"on_each_member's_sign": {"agree": 3, "disagree": 0}, "on_each_pair's_order": {"agree": 3, "disagree": 0}, "mean_difference": -0.00333, "mean_absolute_difference_as_percent_of_the_mean_size": 5.9, "mean_absolute_difference_in_changes_between_members_as_percent_of_their_mean_size": 62.7}, "RPBE against r²SCAN": {"on_each_member's_sign": {"agree": 3, "disagree": 0}, "on_each_pair's_order": {"agree": 2, "disagree": 1}, "mean_difference": -0.313, "mean_absolute_difference_as_percent_of_the_mean_size": 10.5, "mean_absolute_difference_in_changes_between_members_as_percent_of_their_mean_size": 54.7}}}]}